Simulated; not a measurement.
{"series": "Core-level shifts of Al in zircon, ZrSiO₄", "what_changes": "its site, its partner and the charge", "about": "These values are gathered from the members' own records, and the series may have further members that aren't given here. A pair of members is compared in the methods that have both. The methods disagree on it if two put it in opposite orders, each by more than any stated margin, and it's otherwise too close to tell if one is within that margin. Signs are counted likewise. A percentage is null where the mean size is within the margin. Agreement between methods doesn't show that they're right.", "quantities": [{"quantity": "its Al 2p shift, against the line of Al_Si(-1) in the same crystal, in eV", "methods_and_checks": ["Each is a ΔSCF shift in VASP, with a whole core hole, on r²SCAN's structure in a cell of 180 sites, and is positive for a higher binding energy. A small v is a vacancy. This method missed its lab check: r²SCAN's shifts of hosts' atoms were a mean 56% off those measured for the same bonds at surfaces, at interfaces and in films, mostly too large at charged defects and too small at neutral ones, and its shifts of guests were 89% off. That of Si–H in silicon had the wrong sign, and no metal's line was checked. In our tests on a few gas molecules, the frozen core of this PAW file for Al put two Al 2p shifts a mean 0.15 eV (12%) off all-electron ΔSCF's in PySCF."], "members": [{"member": "Al_Si–F_O(0)", "note": "The Al has 3 O at 1.70 Å and 1 F at 1.76 Å.", "r²SCAN": 1.13, "HSE06": 1.16, "PBEsol": 1.07}, {"member": "Al_Si–H_i(0)", "note": "The Al has 4 O at 1.70 to 1.80 Å.", "r²SCAN": 0.79, "HSE06": 0.82, "PBEsol": 0.75}, {"member": "Al_Si–P_Si(0)", "note": "The Al has 4 O at 1.72 to 1.73 Å.", "r²SCAN": 0.26, "HSE06": 0.27, "PBEsol": 0.26}, {"member": "Al_Si–v_O(+1)", "note": "The Al has 4 O at 1.71 to 1.97 Å.", "r²SCAN": 1.36, "HSE06": 1.39, "PBEsol": 1.27}], "agreement": {"margin": 0.1, "all methods": {"on_each_member's_sign": {"agree": 4, "disagree": 0}, "on_each_pair's_order": {"agree": 6, "disagree": 0}}, "HSE06 against r²SCAN": {"on_each_member's_sign": {"agree": 4, "disagree": 0}, "on_each_pair's_order": {"agree": 6, "disagree": 0}, "mean_difference": 0.025, "mean_absolute_difference_as_percent_of_the_mean_size": 2.8, "mean_absolute_difference_in_changes_between_members_as_percent_of_their_mean_size": 1.6}, "PBEsol against r²SCAN": {"on_each_member's_sign": {"agree": 4, "disagree": 0}, "on_each_pair's_order": {"agree": 6, "disagree": 0}, "mean_difference": -0.0475, "mean_absolute_difference_as_percent_of_the_mean_size": 5.4, "mean_absolute_difference_in_changes_between_members_as_percent_of_their_mean_size": 8.0}}}]}